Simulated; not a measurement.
{"formula": "Ti5GaAs2", "space_group": "I4/mcm", "property": "orbital make-up of the electronic states", "method": {"name": "r²SCAN, with Löwdin's projections of the states", "program": "our DFT code", "known_error": "In our tests on 61 crystals, our DFT code and VASP agreed within 0.05 eV on a centre and 1 point on a share nine times in ten, but another choice of orbitals often changes a share by 10 to 60% of itself, and typically moves a centre by 0.1 eV, or by 0.3 for an early metal's d and 0.7 for a metal's p."}, "notes": ["Our DFT code projects the states on free atoms' orbitals, made orthogonal by Löwdin's method, and our own script averages over energy, so counts and shares are approximate.", "A shell's centre is the mean energy of the middle 80% of its filled states, over all its element's atoms, and its marks are the means around their 10% and 90% points. Its count includes its share of the bonds, so a formally empty shell has one too.", "Energies are from the Fermi level, and states are counted down to −17 eV. A shell may have gaps between its marks, so its centre is a mean and needn't be a level. Weight in a distant band can pull a mark far out, and the centre too.", "Densities of states are of both spins, and are converged to about 5%, except beside narrow peaks and in dips. Those at the Fermi level are averaged over about 0.1 eV, so beside a steep edge they take in its tail.", "The rest of the states lies in shells that aren't named, such as most elements' outer s, or in no orbital, as between the atoms. Most metals' empty p shells aren't projected on, so their neighbours' counts and shares take in part of that weight."], "structure": {"cell": {"a": 9.945, "c": 5.077}, "sites": [["Ti", "4b", 0, 0.5, 0.25], ["Ti", "16k", 0.0792, 0.2217, 0], ["Ga", "4a", 0, 0, 0.25], ["As", "8h", 0.1609, 0.6609, 0]], "relaxed_in": "r²SCAN", "starting_structure": "a guess, made by putting other elements into another crystal's structure, and relaxing or resizing it with learned potentials"}, "values": {"filled_shells": {"Ti 3d": {"electrons_per_atom": 3.0, "centre_eV": -1.62, "lower_mark_eV": -4.9, "upper_mark_eV": -0.4}, "Ga 4s": {"electrons_per_atom": 1.1, "centre_eV": -7.19, "lower_mark_eV": -9.1, "upper_mark_eV": -3.4}, "Ga 4p": {"electrons_per_atom": 2.6, "centre_eV": -2.97, "lower_mark_eV": -7.0, "upper_mark_eV": -1.2}, "As 4s": {"electrons_per_atom": 1.5, "centre_eV": -12.07, "lower_mark_eV": -12.7, "upper_mark_eV": -10.2}, "As 4p": {"electrons_per_atom": 3.9, "centre_eV": -4.22, "lower_mark_eV": -5.7, "upper_mark_eV": -2.7}}, "states_at_the_fermi_level_per_eV_per_atom": 0.53, "mean_states_per_eV_per_atom_in_ranges_from_the_fermi_level": {"−1.5 to 0 eV": 0.88, "−0.3 to 0 eV": 0.52, "0 to 0.3 eV": 0.8, "0 to 1.5 eV": 0.76}, "shares_at_the_fermi_level_percent": {"Ti 3d": 89, "Ga 4p": 2, "As 4p": 2, "the rest": 6}, "states_at_the_fermi_level_per_eV_per_atom_of_its_element": {"Ti 3d": 0.75, "Ga 4s": 0.005, "Ga 4p": 0.098, "As 4s": 0.005, "As 4p": 0.041}}, "ground_state": {"method": "r²SCAN", "program": "our DFT code", "energy_above_hull_meV_per_atom": 0, "magnetic_order": "none"}, "notes_on_the_results": {"notes": ["Within 1.5 eV of the Fermi level the density of states, per eV and atom and averaged over about 0.1 eV, is highest (1.47) at −0.80 eV. It stays above half of that from −1.23 to −0.33 eV. Within 1.5 eV of the Fermi level it is lowest (0.48) at the lower end of that range."]}, "run_times": {"this_property": ["Our DFT code, r²SCAN single point with density of states (16 atoms, 8×8×8 k-mesh, 15×15×15 k-mesh for the density of states): 66 s on 16 vCPUs (AMD EPYC)."]}}